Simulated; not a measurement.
{"material": "I4/mcm KN₃(100) on P-3m1 SrZn₂P₂(0001)", "family": "junctions of semiconductors and insulators", "design": {"substrate": "SrZn2P2", "film": "KN3", "fit": 1}, "method": "One abrupt interface between two stoichiometric slabs in vacuum, at 0 K, with the film strained to the substrate. Indices are on the axes of each space group's standard setting. Each crystal was relaxed beforehand in r²SCAN+rVV10 in VASP. The learned potential PET-MAD ranked its faces and endings, and with D3 chose the arrangement, and but for magnetic metals and some other magnets set the film's thinning and inner displacements and each slab's far face, which DFT holds as they are. r²SCAN+rVV10 in our DFT code (PAW, 480 eV, dipole correction) relaxed up to 6 Å on each side of the interface, and the same atoms of each slab alone, for up to three pairs of endings. The values are those of the pair with the highest work of separation less the cost of its two cuts, which is the potential's less what the bare slabs gain in DFT. Band edges are those of the unstrained bulk crystals in HSE06, plus any spin–orbit shift from r²SCAN in VASP, lined up by the atoms' potentials in each slab's middle, and followed to the interface along any field there.", "check_against_measurements": {"summary": "The valence offsets were compared with published measurements on 103 pairs, whatever face was measured, and the conduction offsets on 40, many of them derived from measured gaps. They were 0.91 and 0.93 eV off (root mean square). Half of the valence offsets were within 0.38 eV, but 19 missed by over 1 eV, and the worst by 3.9 eV. Sorted afterwards, those with a face that is said to be made neutral by a partly filled plane, or with a warning of a field, did no better than predicting no change, and those with a gap of over 6 eV were about 1.2 eV off. The work and the dipole are unchecked. About a fifth of the library was added after this comparison: most of its magnets, ordered alloys and semimetals, every crystal of over 24 atoms, and those with Pr, Nd or a noble gas.", "properties": {"valence offset": {"bar": "missed, with a mean error in a change of 0.92 eV, against a bar of 0.35 and 1.76 for predicting no change", "least_change_taken_as_resolved": "0.95 eV"}, "conduction offset": {"bar": "missed, with a mean error in a change of 0.70 eV, against a bar of 0.35 and 1.42 for predicting no change", "least_change_taken_as_resolved": "0.95 eV"}}}, "warnings": ["Nothing tests how far the two crystals would react in time, or whether this interface could be grown. Other faces, endings or oxygen contents can give very different values."], "caution": "Some of these results are doubtful; see the notes after them.", "substrate": {"formula": "SrZn2P2", "space_group": "P-3m1", "lattice_lengths_A": [4.068, 4.068, 7.079], "face": "(0001)", "cells_in_the_ending": 1, "outer_planes_before_relaxing": "Zn, P at 0.7 Å, Sr at 2.6 Å", "on_the_relaxed_bare_face": "each element's outermost atom lies at a depth of 0.0 Å for Zn, 0.3 Å for P and 2.4 Å for Sr", "hse06_gap_eV": 1.45, "r2scan_rvv10_gap_without_spin_orbit_coupling_eV": 1.05, "spin_orbit_coupling_included": true, "bare_ionisation_energy_eV": 5.01, "bare_electron_affinity_eV": 3.57}, "film": {"formula": "KN3", "space_group": "I4/mcm", "lattice_lengths_A": [6.058, 6.058, 6.907], "face": "(100)", "cells_in_the_ending": 1, "outer_planes_before_relaxing": "N₂, K₂N₂ at 0.8 Å, N₂ at 1.7 Å", "on_the_relaxed_bare_face": "each element's outermost atom lies at a depth of 0.0 Å for N and 0.8 Å for K", "note": "The lattice lengths are the unstrained crystal's, and the bare levels the strained film's.", "hse06_gap_eV": 5.52, "r2scan_rvv10_gap_without_spin_orbit_coupling_eV": 4.62, "spin_orbit_coupling_included": false, "bare_ionisation_energy_eV": 6.3, "bare_electron_affinity_eV": 0.78}, "fit": "2 cells of KN₃(100) on 6 of SrZn₂P₂(0001), with [001] along [1-100], in 86.0 Å² and 216 atoms; the film is strained by +2.0% and +0.7% in the plane and +1.1% along its normal", "values": {"valence_offset_eV": -2.66, "conduction_offset_eV": 1.41, "work_of_separation_J_per_m2": 0.47, "shortest_distance_across_A": 2.21, "interface_dipole_eV": -1.38, "alignment": "straddling (type I), with the lower conduction edge in SrZn₂P₂ and the higher valence edge in SrZn₂P₂"}, "standard_errors": {}, "definitions": {"valence_offset_eV": "The film's valence edge less the substrate's.", "conduction_offset_eV": "The film's conduction edge less the substrate's.", "work_of_separation_J_per_m2": "The energy to part the interface into two relaxed slabs, with the film still strained.", "shortest_distance_across_A": "The shortest distance between an atom of the substrate and one of the film.", "interface_dipole_eV": "How far joining raises the film's levels against the substrate's, from where a common vacuum level puts them."}, "search": ["the learned potential PET-MAD, with D3's dispersion, relaxed 32 placings, and has a work of separation of 0.57 J/m² for this one", "SrZn₂P₂ ends, before relaxing and in one cell of its face, in Zn, P at 0.7 Å, Sr at 2.6 Å", "KN₃ ends, before relaxing and in one cell of its face, in N₂, K₂N₂ at 0.8 Å, N₂ at 1.7 Å"], "other_endings": [], "bonding": "shortest distance across 2.21 Å (N–Zn, the film's atom first); contacts within 1.17 times their covalent radii and 0.7 Å of both atoms' shortest: N–Zn 2.3 per nm² at 2.21 Å, K–P 4.7 per nm² at 3.42–3.51 Å, K–Zn 4.7 per nm² at 3.57–3.68 Å", "structure": {"cell_A": [[0.0, 7.046, 0.0], [-12.204, 0.0, 0.0], [0.0, 0.0, 60.48]], "symbols": "Zn P Sr P Zn Zn P Sr P Zn Zn P Sr P Zn Zn P Sr P Zn Zn P Sr P Zn Zn P Sr P Zn Zn P Sr P Zn Zn P Sr P Zn Zn P Sr P Zn Zn P Sr P Zn Zn P Sr P Zn Zn P Sr P Zn Zn P Sr P Zn Zn P Sr P Zn Zn P Sr P Zn Zn P Sr P Zn Zn P Sr P Zn Zn P Sr P Zn Zn P Sr P Zn Zn P Sr P Zn Zn P Sr P Zn Zn P Sr P Zn Zn P Sr P Zn Zn P Sr P Zn N N K K N N N N N N K K N N N N N N K K N N N N N N K K N N N N N N K K N N N N N N K K N N N N N N K K N N N N N N K K N N N N N N K K N N N N N N K K N N N N N N K K N N N N N N K K N N N N", "substrate_atoms": 120, "positions_from_the_learned_potential_A": [[-6.1, 1.18, 7.71], [-8.14, 2.35, 8.05], [-8.14, 0.0, 10.12], [-6.1, 1.17, 12.06], [-8.14, 2.35, 12.72], [-6.1, 1.17, 14.56], [-8.14, 2.35, 15.23], [-8.14, -0.0, 17.18], [-6.1, 1.17, 19.13], [-8.14, 2.35, 19.8], [-6.1, 1.17, 21.64], [-8.14, 2.35, 22.31], [-8.14, -0.0, 24.26], [-6.1, 1.17, 26.21], [-8.14, 2.35, 26.88], [-6.1, 1.17, 28.72], [-8.12, 2.35, 29.37], [-8.12, 7.01, 31.26], [-6.15, 1.16, 33.17], [-8.12, 2.33, 33.56], [-8.14, 4.7, 7.71], [-10.17, 5.87, 8.05], [-10.17, 3.52, 10.12], [-8.14, 4.7, 12.06], [-10.17, 5.87, 12.72], [-8.14, 4.7, 14.56], [-10.17, 5.87, 15.23], [-10.17, 3.52, 17.18], [-8.14, 4.7, 19.13], [-10.17, 5.87, 19.8], [-8.14, 4.7, 21.64], [-10.17, 5.87, 22.31], [-10.17, 3.52, 24.26], [-8.14, 4.7, 26.21], [-10.17, 5.87, 26.88], [-8.14, 4.7, 28.72], [-10.18, 5.87, 29.37], [-10.19, 3.48, 31.26], [-8.17, 4.66, 33.28], [-10.18, 5.85, 33.56], [-2.04, 1.18, 7.71], [-4.07, 2.35, 8.05], [-4.07, 0.0, 10.12], [-2.03, 1.17, 12.06], [-4.07, 2.35, 12.72], [-2.03, 1.17, 14.56], [-4.07, 2.35, 15.23], [-4.07, -0.0, 17.18], [-2.03, 1.17, 19.13], [-4.07, 2.35, 19.8], [-2.03, 1.17, 21.64], [-4.07, 2.35, 22.31], [-4.07, -0.0, 24.26], [-2.03, 1.17, 26.21], [-4.07, 2.35, 26.88], [-2.03, 1.17, 28.72], [-4.06, 2.34, 29.39], [-4.04, 0.0, 31.44], [-2.05, 1.22, 33.48], [-4.2, 2.37, 33.95], [-4.07, 4.7, 7.71], [-6.11, 5.87, 8.05], [-6.1, 3.52, 10.12], [-4.07, 4.7, 12.06], [-6.1, 5.87, 12.72], [-4.07, 4.7, 14.56], [-6.1, 5.87, 15.23], [-6.1, 3.52, 17.18], [-4.07, 4.7, 19.13], [-6.1, 5.87, 19.8], [-4.07, 4.7, 21.64], [-6.1, 5.87, 22.31], [-6.1, 3.52, 24.26], [-4.07, 4.7, 26.21], [-6.1, 5.87, 26.88], [-4.07, 4.7, 28.72], [-6.08, 5.87, 29.37], [-6.05, 3.57, 31.36], [-4.05, 4.75, 33.48], [-6.16, 5.9, 33.92], [-10.17, 1.18, 7.71], [-0.0, 2.35, 8.05], [-0.0, 0.0, 10.12], [-10.17, 1.17, 12.06], [-0.0, 2.35, 12.72], [-10.17, 1.17, 14.56], [-0.0, 2.35, 15.23], [0.0, 0.0, 17.18], [-10.17, 1.17, 19.13], [-0.0, 2.35, 19.8], [-10.17, 1.17, 21.64], [-0.0, 2.35, 22.31], [0.0, 0.0, 24.26], [-10.17, 1.17, 26.21], [-0.0, 2.35, 26.88], [-10.17, 1.17, 28.72], [-0.02, 2.35, 29.37], [-0.06, 0.04, 31.36], [-10.13, 1.14, 33.28], [-12.15, 2.37, 33.92], [-0.0, 4.7, 7.71], [-2.04, 5.87, 8.05], [-2.04, 3.52, 10.12], [-0.0, 4.7, 12.06], [-2.03, 5.87, 12.72], [-0.0, 4.7, 14.56], [-2.03, 5.87, 15.23], [-2.03, 3.52, 17.18], [-0.0, 4.7, 19.13], [-2.03, 5.87, 19.8], [-0.0, 4.7, 21.64], [-2.03, 5.87, 22.31], [-2.03, 3.52, 24.26], [-0.0, 4.7, 26.21], [-2.03, 5.87, 26.88], [-0.0, 4.7, 28.72], [-2.04, 5.87, 29.39], [-2.06, 3.53, 31.44], [-12.16, 4.69, 33.17], [-1.91, 5.9, 33.94], [-4.06, 6.02, 52.77], [-8.16, 2.5, 52.77], [-6.11, 4.27, 51.99], [-6.1, 0.74, 51.99], [-3.12, 6.03, 52.08], [-2.99, 2.5, 52.08], [-8.27, 6.03, 51.38], [-3.94, 2.51, 51.38], [-6.97, 2.5, 49.87], [-5.24, 6.03, 49.87], [-3.06, 0.75, 49.15], [-3.06, 4.27, 49.14], [-6.18, 2.51, 49.0], [-6.03, 6.03, 49.0], [-5.38, 2.51, 48.14], [-6.82, 6.03, 48.13], [-3.56, 6.03, 47.01], [-8.66, 2.51, 47.01], [-6.1, 4.27, 45.95], [-6.1, 0.75, 45.95], [-3.06, 6.03, 45.95], [-3.06, 2.51, 45.95], [-8.66, 6.03, 44.89], [-3.56, 2.51, 44.88], [-6.61, 2.51, 43.95], [-5.61, 6.03, 43.95], [-3.05, 0.74, 42.89], [-3.05, 4.27, 42.89], [-6.11, 2.51, 42.89], [-6.11, 6.03, 42.89], [-5.61, 2.51, 41.83], [-6.61, 6.03, 41.82], [-3.76, 6.02, 40.71], [-8.46, 2.51, 40.58], [-6.14, 4.26, 39.74], [-6.16, 0.76, 39.74], [-2.94, 6.02, 39.88], [-3.17, 2.49, 39.88], [-8.32, 6.0, 38.81], [-3.98, 2.49, 39.02], [-6.92, 2.45, 37.1], [-5.16, 6.1, 37.68], [-9.19, 0.71, 36.59], [-3.19, 4.24, 36.96], [-5.89, 2.38, 36.53], [-5.95, 6.09, 36.82], [-4.85, 2.31, 36.0], [-6.76, 6.08, 35.97], [-10.16, 6.02, 52.77], [-2.05, 2.5, 52.77], [-0.01, 4.27, 51.99], [-12.2, 0.74, 51.99], [-9.22, 6.03, 52.08], [-9.1, 2.5, 52.08], [-2.16, 6.03, 51.38], [-10.05, 2.51, 51.38], [-0.87, 2.5, 49.87], [-11.34, 6.03, 49.87], [-9.16, 0.75, 49.15], [-9.16, 4.27, 49.14], [-0.08, 2.51, 49.0], [-12.13, 6.03, 49.0], [-11.49, 2.51, 48.14], [-0.72, 6.03, 48.13], [-9.66, 6.03, 47.01], [-2.56, 2.51, 47.01], [-12.2, 4.27, 45.95], [-12.2, 0.75, 45.95], [-9.16, 6.03, 45.95], [-9.16, 2.51, 45.95], [-2.56, 6.03, 44.89], [-9.66, 2.51, 44.88], [-0.51, 2.51, 43.95], [-11.71, 6.03, 43.95], [-9.15, 0.74, 42.89], [-9.15, 4.27, 42.89], [-0.01, 2.51, 42.89], [-0.01, 6.03, 42.89], [-11.71, 2.51, 41.83], [-0.51, 6.03, 41.82], [-9.85, 6.04, 40.59], [-2.35, 2.49, 40.71], [-12.15, 4.29, 39.74], [-12.17, 0.74, 39.74], [-9.08, 6.02, 39.7], [-9.23, 2.5, 39.7], [-2.12, 6.02, 39.02], [-9.99, 2.48, 38.8], [-0.95, 2.57, 37.69], [-11.39, 5.97, 37.09], [-2.93, 0.72, 36.96], [-9.13, 4.23, 36.59], [-0.16, 2.57, 36.83], [-0.22, 5.9, 36.53], [-11.56, 2.55, 35.97], [-1.27, 5.83, 36.01]], "relaxed_positions_A": [[-6.1, 1.18, 7.71], [-8.14, 2.35, 8.05], [-8.14, 0.0, 10.12], [-6.1, 1.17, 12.06], [-8.14, 2.35, 12.72], [-6.1, 1.17, 14.56], [-8.14, 2.35, 15.23], [-8.14, 0.0, 17.18], [-6.1, 1.17, 19.13], [-8.14, 2.35, 19.8], [-6.1, 1.17, 21.64], [-8.14, 2.35, 22.31], [-8.14, 0.0, 24.26], [-6.1, 1.17, 26.21], [-8.14, 2.35, 26.88], [-6.1, 1.17, 28.72], [-8.13, 2.35, 29.38], [-8.11, 7.02, 31.26], [-6.14, 1.17, 33.24], [-8.13, 2.33, 33.58], [-8.14, 4.7, 7.71], [-10.17, 5.87, 8.05], [-10.17, 3.52, 10.12], [-8.14, 4.7, 12.06], [-10.17, 5.87, 12.72], [-8.14, 4.7, 14.56], [-10.17, 5.87, 15.23], [-10.17, 3.52, 17.18], [-8.14, 4.7, 19.13], [-10.17, 5.87, 19.8], [-8.14, 4.7, 21.64], [-10.17, 5.87, 22.31], [-10.17, 3.52, 24.26], [-8.14, 4.7, 26.21], [-10.17, 5.87, 26.88], [-8.14, 4.7, 28.72], [-10.18, 5.87, 29.38], [-10.19, 3.49, 31.26], [-8.17, 4.67, 33.32], [-10.18, 5.85, 33.58], [-2.04, 1.18, 7.71], [-4.07, 2.35, 8.05], [-4.07, 0.0, 10.12], [-2.03, 1.17, 12.06], [-4.07, 2.35, 12.72], [-2.03, 1.17, 14.56], [-4.07, 2.35, 15.23], [-4.07, 0.0, 17.18], [-2.03, 1.17, 19.13], [-4.07, 2.35, 19.8], [-2.03, 1.17, 21.64], [-4.07, 2.35, 22.31], [-4.07, 0.0, 24.26], [-2.03, 1.17, 26.21], [-4.07, 2.35, 26.88], [-2.03, 1.17, 28.72], [-4.06, 2.35, 29.4], [-4.05, 0.01, 31.41], [-2.05, 1.24, 33.55], [-4.19, 2.39, 33.92], [-4.07, 4.7, 7.71], [-6.11, 5.87, 8.05], [-6.1, 3.52, 10.12], [-4.07, 4.7, 12.06], [-6.1, 5.87, 12.72], [-4.07, 4.7, 14.56], [-6.1, 5.87, 15.23], [-6.1, 3.52, 17.18], [-4.07, 4.7, 19.13], [-6.1, 5.87, 19.8], [-4.07, 4.7, 21.64], [-6.1, 5.87, 22.31], [-6.1, 3.52, 24.26], [-4.07, 4.7, 26.21], [-6.1, 5.87, 26.88], [-4.07, 4.7, 28.72], [-6.08, 5.87, 29.39], [-6.06, 3.56, 31.34], [-4.05, 4.77, 33.55], [-6.17, 5.9, 33.91], [-10.17, 1.18, 7.71], [-0.0, 2.35, 8.05], [-0.0, 0.0, 10.12], [-10.17, 1.17, 12.06], [0.0, 2.35, 12.72], [-10.17, 1.17, 14.56], [0.0, 2.35, 15.23], [0.0, 0.0, 17.18], [-10.17, 1.17, 19.13], [0.0, 2.35, 19.8], [-10.17, 1.17, 21.64], [0.0, 2.35, 22.31], [0.0, 0.0, 24.26], [-10.17, 1.17, 26.21], [0.0, 2.35, 26.88], [-10.17, 1.17, 28.72], [-0.02, 2.35, 29.39], [-0.04, 0.03, 31.34], [-10.14, 1.14, 33.32], [-12.14, 2.37, 33.91], [-0.0, 4.7, 7.71], [-2.04, 5.87, 8.05], [-2.04, 3.52, 10.12], [-0.0, 4.7, 12.06], [-2.03, 5.87, 12.72], [0.0, 4.7, 14.56], [-2.03, 5.87, 15.23], [-2.03, 3.52, 17.18], [0.0, 4.7, 19.13], [-2.03, 5.87, 19.8], [0.0, 4.7, 21.64], [-2.03, 5.87, 22.31], [-2.03, 3.52, 24.26], [0.0, 4.7, 26.21], [-2.03, 5.87, 26.88], [0.0, 4.7, 28.72], [-2.04, 5.87, 29.4], [-2.06, 3.53, 31.41], [-12.16, 4.69, 33.24], [-1.91, 5.91, 33.92], [-4.05, 5.98, 52.72], [-8.15, 2.46, 52.72], [-6.11, 4.23, 51.95], [-6.1, 0.7, 51.94], [-3.11, 5.99, 52.03], [-2.99, 2.46, 52.03], [-8.26, 5.99, 51.33], [-3.94, 2.47, 51.33], [-6.97, 2.46, 49.82], [-5.24, 5.99, 49.82], [-3.05, 0.71, 49.1], [-3.05, 4.23, 49.1], [-6.18, 2.47, 48.95], [-6.02, 5.99, 48.95], [-5.38, 2.47, 48.09], [-6.82, 5.99, 48.08], [-3.56, 5.99, 46.96], [-8.66, 2.47, 46.96], [-6.1, 4.23, 45.9], [-6.09, 0.71, 45.9], [-3.05, 5.99, 45.9], [-3.06, 2.47, 45.9], [-8.66, 5.99, 44.84], [-3.56, 2.47, 44.84], [-6.61, 2.47, 43.9], [-5.61, 5.99, 43.9], [-3.05, 0.7, 42.84], [-3.04, 4.23, 42.84], [-6.1, 2.47, 42.84], [-6.11, 5.99, 42.84], [-5.61, 2.47, 41.78], [-6.61, 5.99, 41.78], [-3.77, 5.99, 40.72], [-8.45, 2.47, 40.61], [-6.14, 4.21, 39.67], [-6.15, 0.72, 39.66], [-2.96, 5.98, 39.87], [-3.15, 2.45, 39.87], [-8.32, 5.98, 38.83], [-3.96, 2.44, 39.02], [-6.96, 2.46, 37.21], [-5.13, 5.99, 37.68], [-9.18, 0.7, 36.57], [-3.12, 4.17, 36.88], [-5.94, 2.39, 36.63], [-5.97, 6.04, 36.85], [-4.91, 2.32, 36.08], [-6.8, 6.08, 36.02], [-10.15, 5.98, 52.72], [-2.05, 2.46, 52.72], [-0.0, 4.23, 51.95], [-12.2, 0.7, 51.94], [-9.21, 5.99, 52.03], [-9.09, 2.46, 52.03], [-2.16, 5.99, 51.33], [-10.04, 2.47, 51.33], [-0.87, 2.46, 49.82], [-11.34, 5.99, 49.82], [-9.15, 0.71, 49.1], [-9.15, 4.23, 49.1], [-0.08, 2.47, 48.95], [-12.13, 5.99, 48.95], [-11.48, 2.47, 48.09], [-0.72, 5.99, 48.08], [-9.66, 5.99, 46.96], [-2.56, 2.47, 46.96], [-12.2, 4.23, 45.9], [-12.2, 0.71, 45.9], [-9.15, 5.99, 45.9], [-9.16, 2.47, 45.9], [-2.55, 5.99, 44.84], [-9.66, 2.47, 44.84], [-0.5, 2.47, 43.9], [-11.71, 5.99, 43.9], [-9.15, 0.7, 42.84], [-9.15, 4.23, 42.84], [-0.0, 2.47, 42.84], [-0.01, 5.99, 42.84], [-11.71, 2.47, 41.78], [-0.5, 5.99, 41.78], [-9.86, 5.99, 40.61], [-2.33, 2.46, 40.71], [-12.16, 4.24, 39.67], [-12.17, 0.69, 39.67], [-9.09, 5.99, 39.72], [-9.22, 2.47, 39.72], [-2.14, 5.97, 39.02], [-9.99, 2.46, 38.83], [-0.97, 2.47, 37.68], [-11.35, 5.98, 37.21], [-2.98, 0.64, 36.88], [-9.13, 4.22, 36.57], [-0.14, 2.52, 36.85], [-0.17, 5.91, 36.63], [-11.51, 2.56, 36.02], [-1.2, 5.84, 36.08]], "largest_force_eV_per_A": 0.064}, "notes_on_the_results": {"warnings": ["In the slab of KN₃, the elements' potentials have shifted from the bulk's by amounts that differ by 0.37 eV, and their mean places its edges.", "In the joined cell, through much of the slab of KN₃, some distances between neighbours have changed by about 0.3 Å beyond any strain, so it may no longer have the structure that is named."]}, "run_times": ["structure search with the learned potential PET-MAD and D3 (216 atoms): 619 s on 16 vCPUs (AMD EPYC).", "r²SCAN+rVV10 potentials and edges of a bulk crystal in our DFT code, 2 runs (5 to 8 atoms): 4 to 5 s each on 16 vCPUs (AMD EPYC).", "HSE06 band edges of a bulk crystal in our DFT code, 2 runs (5 to 8 atoms): 10 to 11 s each on 16 vCPUs (AMD EPYC, Intel Xeon).", "r²SCAN+rVV10 relaxation of a slab in our DFT code, 3 runs (96 to 216 atoms): 76 to 1,334 s each on 16 vCPUs (Intel Xeon).", "r²SCAN+rVV10 single point of a slab in our DFT code, 3 runs (96 to 216 atoms): 30 to 358 s each on 16 vCPUs (AMD EPYC, Intel Xeon)."]}